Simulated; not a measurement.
{"material": "P3₂21 SiO₂(10-10) on R-3m Sr₂NBr(10-14)", "family": "junctions of semiconductors and insulators", "design": {"substrate": "Sr2NBr", "film": "SiO2", "fit": 1}, "method": "One abrupt interface between two stoichiometric slabs in vacuum, at 0 K, with the film strained to the substrate. Indices are on the axes of each space group's standard setting. Each crystal was relaxed beforehand in r²SCAN+rVV10 in VASP. The learned potential PET-MAD ranked its faces and endings, and with D3 chose the arrangement, and but for magnetic metals and some other magnets set the film's thinning and inner displacements and each slab's far face, which DFT holds as they are. r²SCAN+rVV10 in our DFT code (PAW, 480 eV, dipole correction) relaxed up to 6 Å on each side of the interface, and the same atoms of each slab alone, for up to three pairs of endings. The values are those of the pair whose joined cell has the lowest energy in that DFT, once their unlike far faces are allowed for. The joined cells have the same atoms, and what one far face costs more than another is taken from single points of the same method, on slabs as wide as one repeat of the ending, which have those far faces, as the potential relaxed them, under the same top. Band edges are those of the unstrained bulk crystals in HSE06, plus any spin–orbit shift, lined up by the atoms' potentials in each slab's middle, and followed to the interface along any field there. The spin–orbit shifts of Sr₂NBr are from r²SCAN in VASP.", "check_against_measurements": {"summary": "The valence offsets were compared with published measurements on 103 pairs, whatever face was measured, and the conduction offsets on 40, many of them derived from measured gaps. They were 0.91 and 0.93 eV off (root mean square). Half of the valence offsets were within 0.38 eV, but 19 missed by over 1 eV, and the worst by 3.9 eV. Sorted afterwards, those with a face that is said to be made neutral by a partly filled plane, or with a warning of a field, did no better than predicting no change, and those with a gap of over 6 eV were about 1.2 eV off. The work and the dipole are unchecked. About a fifth of the library was added after this comparison: most of its magnets, ordered alloys and semimetals, every crystal of over 24 atoms, and those with Pr, Nd or a noble gas.", "properties": {"valence offset": {"bar": "missed, with a mean error in a change of 0.92 eV, against a bar of 0.35 and 1.76 for predicting no change", "least_change_taken_as_resolved": "0.95 eV"}, "conduction offset": {"bar": "missed, with a mean error in a change of 0.70 eV, against a bar of 0.35 and 1.42 for predicting no change", "least_change_taken_as_resolved": "0.95 eV"}}}, "known_limit": "Our DFT code often warns that a k-mesh, which is shifted off Γ, lacks the crystal's symmetry. For 107 bulk crystals with that warning, the HSE06 gaps were within 0.1 eV of VASP's. Its effect on the slabs is untested.", "warnings": ["Nothing tests how far the two crystals would react in time, or whether this interface could be grown. Other faces, endings or oxygen contents can give very different values."], "caution": "Some of these results are doubtful; see the notes after them.", "substrate": {"formula": "Sr2NBr", "space_group": "R-3m", "lattice_lengths_A": [3.923, 3.923, 21.849], "face": "(10-14)", "cells_in_the_ending": 1, "outer_planes_before_relaxing": "SrNBr, Sr at 0.5 Å, SrNBr at 3.1 Å", "on_the_relaxed_bare_face": "each element's outermost atom lies at a depth of 0.0 Å for Br, 0.1 Å for Sr and 0.5 Å for N", "hse06_gap_eV": 2.88, "r2scan_rvv10_gap_without_spin_orbit_coupling_eV": 2.2, "spin_orbit_coupling_included": true, "bare_ionisation_energy_eV": 3.74, "bare_electron_affinity_eV": 0.86}, "film": {"formula": "SiO2", "space_group": "P3_221", "lattice_lengths_A": [4.874, 4.874, 5.383], "face": "(10-10)", "cells_in_the_ending": 1, "outer_planes_before_relaxing": "O, Si at 0.6 Å, O at 1.1 Å, O at 1.7 Å", "on_the_relaxed_bare_face": "each element's outermost atom lies at a depth of 0.0 Å for O and 0.8 Å for Si", "note": "The lattice lengths are the unstrained crystal's, and the bare levels the strained film's.", "hse06_gap_eV": 7.86, "r2scan_rvv10_gap_without_spin_orbit_coupling_eV": 6.59, "spin_orbit_coupling_included": false, "bare_ionisation_energy_eV": null, "bare_electron_affinity_eV": null}, "fit": "4 cells of SiO₂(10-10) on 3 of Sr₂NBr(10-14), with [1-210] along [3-2-1-1], in 100.9 Å² and 264 atoms; the film is strained by −0.3% and −3.5% in the plane and +0.9% along its normal", "values": {"valence_offset_eV": null, "conduction_offset_eV": null, "work_of_separation_J_per_m2": null, "shortest_distance_across_A": 1.67, "interface_dipole_eV": null, "alignment": null}, "standard_errors": {}, "definitions": {"valence_offset_eV": "The film's valence edge less the substrate's.", "conduction_offset_eV": "The film's conduction edge less the substrate's.", "work_of_separation_J_per_m2": "The energy to part the interface into two relaxed slabs, with the film still strained.", "shortest_distance_across_A": "The shortest distance between an atom of the substrate and one of the film.", "interface_dipole_eV": "How far joining raises the film's levels against the substrate's, from where a common vacuum level puts them."}, "search": ["Sr₂NBr ends, before relaxing and in one cell of its face, in SrNBr, Sr at 0.5 Å, SrNBr at 3.1 Å", "SiO₂ ends, before relaxing and in one cell of its face, in O, Si at 0.6 Å, O at 1.1 Å, O at 1.7 Å", "SiO₂ is chiral, and the search may have laid it in either hand"], "other_endings": null, "bonding": "shortest distance across 1.67 Å (Si–N, the film's atom first); contacts within 1.17 times their covalent radii and 0.7 Å of both atoms' shortest: Si–N 2.0 per nm² at 1.67–1.69 Å, O–Sr 9.9 per nm² at 2.36–3.02 Å", "structure": {"cell_A": [[3.923, 8.577, 0.0], [-7.846, 8.577, 0.0], [0.0, 0.0, 53.76]], "symbols": "Sr N Br Sr Sr N Br Sr Sr N Br Sr Sr N Br Sr Sr N Br Sr Sr N Br Sr Sr N Br Sr Sr N Br Sr Sr N Br Sr Sr N Br Sr Sr N Br Sr Sr N Br Sr Sr N Br Sr Sr N Br Sr Sr N Br Sr Sr N Br Sr Sr N Br Sr Sr N Br Sr Sr N Br Sr Sr N Br Sr Sr N Br Sr O O Si Si O O O Si O O O Si Si O O O Si O O O Si Si O O O Si O O O Si Si O O O Si O O O Si Si O O O Si O O O Si Si O O O Si O O O Si Si O O O Si O O O Si Si O O O Si O O O Si Si O O O Si O O O Si Si O O O Si O O O Si Si O O O Si O O O Si Si O O O Si O O O Si Si O O O Si O O O Si Si O O O Si O O O Si Si O O O Si O O O Si Si O O O Si O O O Si Si O O O Si O O O Si Si O O O Si O O O Si Si O O O Si O O O Si Si O O O Si O", "substrate_atoms": 84, "positions_from_the_learned_potential_A": [[-1.96, 13.26, 7.13], [-3.93, 6.23, 7.54], [-0.0, 10.58, 7.11], [-5.89, 8.01, 7.58], [-3.93, 6.43, 10.01], [-5.89, 8.18, 10.2], [-1.96, 12.42, 10.19], [0.0, 9.89, 10.42], [-5.88, 8.25, 12.83], [-0.0, 9.98, 13.08], [-3.92, 5.69, 13.08], [-1.96, 11.71, 13.34], [0.0, 10.04, 15.71], [-1.96, 11.77, 15.97], [-5.88, 7.48, 15.97], [-3.92, 4.92, 16.23], [-1.96, 11.84, 18.6], [-3.92, 4.99, 18.85], [0.0, 9.28, 18.85], [-5.88, 6.72, 19.11], [-3.95, 5.04, 21.49], [-5.9, 6.88, 21.82], [-2.01, 11.01, 21.72], [-3.96, 8.42, 22.04], [-5.94, 6.72, 24.94], [-3.58, 8.3, 25.16], [-0.15, 12.92, 24.5], [-1.88, 10.18, 24.9], [1.96, 4.69, 7.13], [-3.93, 14.8, 7.54], [-3.93, 10.58, 7.11], [1.96, 8.01, 7.58], [-3.93, 15.0, 10.01], [1.96, 8.18, 10.2], [-5.89, 12.42, 10.19], [-3.92, 9.89, 10.42], [1.96, 8.25, 12.83], [-3.92, 9.98, 13.08], [-3.92, 14.26, 13.08], [-5.88, 11.71, 13.34], [-3.92, 10.04, 15.71], [-5.88, 11.77, 15.97], [1.96, 7.48, 15.97], [-3.92, 13.5, 16.23], [-5.88, 11.84, 18.6], [-3.92, 13.56, 18.85], [-3.92, 9.28, 18.85], [1.96, 6.72, 19.11], [-3.92, 13.7, 21.54], [2.02, 6.79, 21.68], [-5.85, 10.99, 21.81], [3.88, 8.55, 22.22], [1.81, 6.88, 24.82], [-0.06, 0.62, 24.83], [-3.96, 12.86, 24.48], [-5.95, 10.62, 25.28], [-1.96, 4.69, 7.13], [-0.0, 6.23, 7.54], [-0.0, 2.0, 7.11], [-1.96, 8.01, 7.58], [-0.0, 6.43, 10.01], [-1.96, 8.18, 10.2], [-1.96, 3.85, 10.19], [0.0, 1.31, 10.42], [-1.96, 8.25, 12.83], [-0.0, 1.4, 13.08], [-0.0, 5.69, 13.08], [-1.96, 3.13, 13.34], [-0.0, 1.46, 15.71], [-1.96, 3.19, 15.97], [-1.96, 7.48, 15.97], [-0.0, 4.92, 16.23], [-1.96, 3.26, 18.6], [-0.0, 4.99, 18.85], [-0.0, 0.7, 18.85], [-1.96, 6.72, 19.11], [0.05, 5.05, 21.43], [-2.04, 6.77, 21.63], [-1.97, 2.52, 21.71], [0.11, 8.53, 21.9], [-1.72, 6.73, 24.13], [0.03, 8.56, 24.28], [-0.05, 4.21, 24.37], [1.45, 10.41, 25.21], [-4.03, 6.32, 46.65], [-0.31, 6.76, 46.49], [-0.72, 8.07, 45.72], [0.01, 5.19, 45.89], [0.37, 9.15, 45.57], [-1.9, 8.21, 44.7], [-4.42, 7.65, 44.33], [-2.99, 7.71, 43.6], [-2.4, 6.34, 43.01], [-3.15, 8.78, 42.4], [-0.17, 8.34, 41.84], [-2.02, 5.64, 41.61], [0.62, 7.04, 41.3], [-0.51, 5.91, 41.08], [-3.09, 6.15, 40.52], [-3.51, 9.44, 39.92], [-4.01, 5.53, 39.35], [-1.32, 8.5, 38.76], [-4.19, 6.61, 38.16], [-1.15, 6.2, 37.57], [-1.03, 7.78, 37.35], [-0.36, 4.89, 37.04], [0.47, 8.06, 36.82], [-2.1, 8.3, 36.26], [-4.49, 7.29, 35.66], [-3.03, 7.68, 35.09], [-2.3, 6.36, 34.5], [-3.21, 8.75, 33.9], [-0.17, 8.34, 33.31], [-2.01, 5.64, 33.09], [0.62, 7.04, 32.78], [-0.51, 5.91, 32.56], [-3.09, 6.15, 32.0], [-3.55, 9.56, 31.38], [-3.93, 5.39, 30.89], [-1.47, 8.32, 30.44], [-4.12, 6.38, 29.63], [-1.4, 6.17, 28.98], [-1.27, 7.79, 28.95], [-1.35, 5.38, 27.59], [0.25, 8.05, 28.48], [-2.4, 8.31, 27.87], [-4.71, 7.04, 27.23], [-3.25, 7.6, 26.64], [-2.24, 6.19, 26.5], [-2.07, 10.61, 46.65], [1.65, 11.05, 46.49], [-2.68, 3.78, 45.72], [1.97, 9.48, 45.89], [-1.59, 4.86, 45.57], [0.06, 12.5, 44.7], [-2.46, 11.94, 44.33], [-1.03, 12.0, 43.6], [-0.43, 10.63, 43.01], [-1.19, 13.06, 42.4], [-2.13, 4.05, 41.84], [-0.06, 9.93, 41.61], [-1.34, 2.75, 41.3], [1.45, 10.2, 41.08], [-1.12, 10.44, 40.52], [-1.55, 13.72, 39.92], [-2.05, 9.82, 39.35], [-3.28, 4.21, 38.76], [-2.22, 10.9, 38.16], [0.81, 10.49, 37.57], [-2.99, 3.5, 37.35], [1.6, 9.18, 37.04], [-1.49, 3.77, 36.82], [-0.14, 12.58, 36.26], [-2.53, 11.58, 35.66], [-1.07, 11.97, 35.09], [-0.34, 10.65, 34.5], [-1.24, 13.04, 33.9], [-2.13, 4.05, 33.31], [-0.05, 9.93, 33.09], [-1.34, 2.75, 32.78], [1.45, 10.2, 32.56], [-1.12, 10.44, 32.0], [-1.5, 13.61, 31.39], [-2.04, 9.79, 30.84], [-3.03, 4.12, 30.41], [-1.96, 10.61, 29.44], [1.14, 10.43, 29.13], [-3.01, 3.43, 28.96], [1.56, 8.98, 28.56], [-1.88, 3.88, 27.86], [-0.52, 12.41, 28.31], [-2.92, 11.54, 27.24], [-1.46, 11.13, 27.96], [-0.65, 10.31, 26.88], [0.87, 4.18, 46.65], [-3.25, 13.19, 46.49], [-3.66, 14.5, 45.72], [-2.94, 11.62, 45.89], [-2.57, 15.58, 45.57], [-4.85, 14.64, 44.7], [0.49, 5.5, 44.33], [1.91, 5.57, 43.6], [-5.34, 12.77, 43.01], [1.75, 6.63, 42.4], [-3.11, 14.77, 41.84], [-4.96, 12.07, 41.61], [-2.32, 13.47, 41.3], [-3.45, 12.35, 41.08], [1.82, 4.01, 40.52], [1.4, 7.29, 39.92], [0.9, 3.39, 39.35], [-4.26, 14.93, 38.76], [0.72, 4.46, 38.16], [-4.09, 12.63, 37.57], [-3.97, 14.22, 37.35], [-3.3, 11.32, 37.04], [-2.47, 14.49, 36.82], [2.8, 6.15, 36.26], [0.42, 5.15, 35.66], [1.88, 5.53, 35.09], [-5.25, 12.79, 34.5], [1.7, 6.61, 33.9], [-3.11, 14.77, 33.31], [-4.95, 12.07, 33.09], [-2.32, 13.47, 32.78], [-3.45, 12.35, 32.56], [1.82, 4.01, 32.0], [1.37, 7.29, 31.38], [0.89, 3.34, 30.82], [-4.18, 14.78, 30.63], [0.78, 4.34, 29.54], [-4.16, 12.4, 29.45], [-4.0, 14.02, 29.25], [-4.27, 11.48, 28.13], [-2.58, 14.21, 28.55], [2.55, 5.88, 28.34], [0.24, 5.29, 27.15], [1.41, 4.76, 28.13], [-5.61, 12.11, 27.35], [2.84, 8.47, 46.65], [-5.21, 8.9, 46.49], [-5.63, 10.21, 45.72], [-4.9, 7.34, 45.89], [-4.53, 11.29, 45.57], [-6.81, 10.35, 44.7], [2.45, 9.79, 44.33], [-0.05, 1.28, 43.6], [-7.3, 8.49, 43.01], [-0.21, 2.34, 42.4], [-5.07, 10.48, 41.84], [-6.92, 7.78, 41.61], [-4.28, 9.18, 41.3], [-5.41, 8.06, 41.08], [3.78, 8.3, 40.52], [-0.57, 3.0, 39.92], [2.86, 7.68, 39.35], [-6.23, 10.65, 38.76], [2.68, 8.75, 38.16], [-6.05, 8.34, 37.57], [-5.93, 9.93, 37.35], [-5.26, 7.04, 37.04], [-4.43, 10.2, 36.82], [0.84, 1.86, 36.26], [2.38, 9.44, 35.66], [-0.08, 1.25, 35.09], [-7.21, 8.5, 34.5], [-0.26, 2.32, 33.9], [-5.07, 10.49, 33.31], [-6.92, 7.78, 33.09], [-4.28, 9.18, 32.78], [-5.41, 8.06, 32.56], [3.78, 8.3, 32.0], [-0.57, 3.04, 31.39], [2.87, 7.58, 30.91], [-6.5, 10.51, 30.1], [2.74, 8.46, 29.55], [-6.1, 8.02, 29.34], [-6.18, 9.54, 28.86], [-5.35, 6.75, 28.69], [-4.68, 9.95, 28.35], [-7.05, 9.6, 27.47], [2.23, 9.0, 27.07], [3.77, 8.66, 26.42], [-3.81, 15.67, 26.46]], "relaxed_positions_A": [[-1.96, 13.26, 7.13], [-3.93, 6.23, 7.54], [-0.0, 10.58, 7.11], [-5.89, 8.01, 7.58], [-3.93, 6.43, 10.01], [-5.89, 8.18, 10.2], [-1.96, 12.42, 10.19], [0.0, 9.89, 10.42], [-5.88, 8.25, 12.83], [0.0, 9.98, 13.08], [-3.92, 5.69, 13.08], [-1.96, 11.71, 13.34], [0.0, 10.04, 15.71], [-1.96, 11.77, 15.97], [-5.88, 7.48, 15.97], [-3.92, 4.92, 16.23], [-1.96, 11.84, 18.6], [-3.92, 4.99, 18.85], [0.0, 9.28, 18.85], [-5.88, 6.72, 19.11], [-3.95, 5.03, 21.49], [-5.89, 6.88, 21.84], [-2.01, 11.02, 21.73], [-3.94, 8.42, 21.99], [-5.92, 6.75, 24.86], [-3.56, 8.29, 25.14], [-0.14, 12.92, 24.53], [-1.87, 10.16, 24.87], [1.96, 4.69, 7.13], [-3.93, 14.8, 7.54], [-3.93, 10.58, 7.11], [1.96, 8.01, 7.58], [-3.93, 15.0, 10.01], [1.96, 8.18, 10.2], [-5.89, 12.42, 10.19], [-3.92, 9.89, 10.42], [1.96, 8.25, 12.83], [-3.92, 9.98, 13.08], [-3.92, 14.26, 13.08], [-5.88, 11.71, 13.34], [-3.92, 10.04, 15.71], [-5.88, 11.77, 15.97], [1.96, 7.48, 15.97], [-3.92, 13.5, 16.23], [-5.88, 11.84, 18.6], [-3.92, 13.56, 18.85], [-3.92, 9.28, 18.85], [1.96, 6.72, 19.11], [-3.91, 13.69, 21.54], [2.02, 6.79, 21.77], [-5.84, 11.0, 21.85], [3.91, 8.57, 22.14], [1.85, 6.89, 24.56], [-0.08, 0.57, 24.8], [-3.96, 12.88, 24.51], [-5.98, 10.63, 25.19], [-1.96, 4.69, 7.13], [-0.0, 6.23, 7.54], [-0.0, 2.0, 7.11], [-1.96, 8.01, 7.58], [-0.0, 6.43, 10.01], [-1.96, 8.18, 10.2], [-1.96, 3.85, 10.19], [0.0, 1.31, 10.42], [-1.96, 8.25, 12.83], [0.0, 1.4, 13.08], [0.0, 5.69, 13.08], [-1.96, 3.13, 13.34], [0.0, 1.46, 15.71], [-1.96, 3.19, 15.97], [-1.96, 7.48, 15.97], [0.0, 4.92, 16.23], [-1.96, 3.26, 18.6], [0.0, 4.99, 18.85], [0.0, 0.7, 18.85], [-1.96, 6.72, 19.11], [0.04, 5.04, 21.42], [-2.04, 6.76, 21.63], [-1.97, 2.52, 21.73], [0.09, 8.55, 21.85], [-1.72, 6.72, 24.12], [0.02, 8.56, 24.23], [-0.08, 4.2, 24.39], [1.45, 10.37, 25.14], [-4.04, 6.31, 46.63], [-0.32, 6.75, 46.47], [-0.74, 8.06, 45.7], [-0.01, 5.18, 45.87], [0.36, 9.14, 45.55], [-1.92, 8.2, 44.69], [-4.43, 7.64, 44.31], [-3.01, 7.71, 43.59], [-2.41, 6.33, 42.99], [-3.17, 8.77, 42.38], [-0.18, 8.33, 41.82], [-2.03, 5.63, 41.6], [0.61, 7.03, 41.29], [-0.52, 5.91, 41.06], [-3.1, 6.14, 40.5], [-3.52, 9.43, 39.9], [-4.02, 5.53, 39.33], [-1.34, 8.49, 38.75], [-4.2, 6.6, 38.15], [-1.16, 6.19, 37.55], [-1.04, 7.78, 37.34], [-0.37, 4.88, 37.03], [0.46, 8.05, 36.8], [-2.12, 8.29, 36.24], [-4.5, 7.28, 35.64], [-3.04, 7.67, 35.07], [-2.32, 6.35, 34.49], [-3.22, 8.74, 33.89], [-0.18, 8.33, 33.29], [-2.02, 5.63, 33.08], [0.61, 7.03, 32.77], [-0.52, 5.91, 32.54], [-3.1, 6.14, 31.98], [-3.56, 9.56, 31.38], [-3.95, 5.39, 30.85], [-1.48, 8.31, 30.44], [-4.14, 6.39, 29.62], [-1.41, 6.16, 28.99], [-1.28, 7.77, 28.94], [-1.36, 5.37, 27.59], [0.25, 8.04, 28.48], [-2.41, 8.3, 27.88], [-4.71, 7.03, 27.21], [-3.25, 7.59, 26.63], [-2.26, 6.18, 26.51], [-2.08, 10.6, 46.63], [1.64, 11.04, 46.47], [-2.7, 3.77, 45.7], [1.95, 9.47, 45.87], [-1.6, 4.85, 45.55], [0.05, 12.49, 44.69], [-2.47, 11.93, 44.31], [-1.05, 11.99, 43.59], [-0.45, 10.62, 42.99], [-1.21, 13.06, 42.38], [-2.14, 4.04, 41.82], [-0.07, 9.92, 41.6], [-1.35, 2.74, 41.29], [1.44, 10.19, 41.06], [-1.14, 10.43, 40.5], [-1.56, 13.72, 39.9], [-2.06, 9.81, 39.33], [-3.3, 4.21, 38.75], [-2.24, 10.89, 38.15], [0.8, 10.48, 37.55], [-3.01, 3.49, 37.34], [1.59, 9.17, 37.03], [-1.5, 3.76, 36.8], [-0.16, 12.58, 36.24], [-2.54, 11.57, 35.64], [-1.08, 11.96, 35.07], [-0.35, 10.64, 34.49], [-1.26, 13.03, 33.89], [-2.14, 4.05, 33.29], [-0.06, 9.92, 33.08], [-1.35, 2.74, 32.77], [1.44, 10.19, 32.54], [-1.14, 10.43, 31.98], [-1.51, 13.6, 31.39], [-2.05, 9.78, 30.82], [-3.05, 4.11, 30.4], [-1.96, 10.61, 29.43], [1.14, 10.41, 29.14], [-3.02, 3.41, 28.94], [1.56, 8.97, 28.53], [-1.88, 3.87, 27.87], [-0.53, 12.4, 28.31], [-2.93, 11.53, 27.24], [-1.47, 11.12, 27.94], [-0.64, 10.29, 26.89], [0.86, 4.17, 46.63], [-3.27, 13.19, 46.47], [-3.68, 14.49, 45.7], [-2.95, 11.62, 45.87], [-2.58, 15.57, 45.55], [-4.86, 14.63, 44.69], [0.47, 5.5, 44.31], [1.9, 5.56, 43.59], [-5.35, 12.77, 42.99], [1.74, 6.62, 42.38], [-3.12, 14.76, 41.82], [-4.98, 12.06, 41.6], [-2.34, 13.46, 41.29], [-3.47, 12.34, 41.06], [1.81, 4.0, 40.5], [1.38, 7.28, 39.9], [0.88, 3.38, 39.33], [-4.28, 14.93, 38.75], [0.7, 4.46, 38.15], [-4.1, 12.62, 37.55], [-3.99, 14.21, 37.34], [-3.32, 11.32, 37.03], [-2.48, 14.48, 36.8], [2.79, 6.14, 36.24], [0.4, 5.14, 35.64], [1.86, 5.53, 35.07], [-5.26, 12.78, 34.49], [1.69, 6.6, 33.89], [-3.12, 14.77, 33.29], [-4.97, 12.06, 33.08], [-2.34, 13.46, 32.77], [-3.47, 12.34, 32.54], [1.81, 4.0, 31.98], [1.36, 7.28, 31.38], [0.88, 3.33, 30.79], [-4.2, 14.75, 30.62], [0.78, 4.34, 29.53], [-4.18, 12.39, 29.44], [-4.01, 14.0, 29.23], [-4.28, 11.47, 28.12], [-2.57, 14.18, 28.57], [2.55, 5.87, 28.32], [0.22, 5.29, 27.14], [1.4, 4.76, 28.1], [-5.63, 12.1, 27.34], [2.82, 8.46, 46.63], [-5.23, 8.9, 46.47], [-5.64, 10.2, 45.7], [-4.91, 7.33, 45.87], [-4.54, 11.28, 45.55], [-6.82, 10.35, 44.69], [2.44, 9.78, 44.31], [-0.06, 1.27, 43.59], [-7.31, 8.48, 42.99], [-0.22, 2.33, 42.38], [-5.09, 10.47, 41.82], [-6.94, 7.77, 41.6], [-4.3, 9.17, 41.29], [-5.43, 8.05, 41.06], [3.77, 8.29, 40.5], [-0.58, 2.99, 39.9], [2.84, 7.67, 39.33], [-6.24, 10.64, 38.75], [2.67, 8.74, 38.15], [-6.06, 8.33, 37.55], [-5.95, 9.92, 37.34], [-5.28, 7.03, 37.03], [-4.45, 10.19, 36.8], [0.82, 1.86, 36.24], [2.36, 9.43, 35.64], [-0.1, 1.24, 35.07], [-7.22, 8.49, 34.49], [-0.28, 2.31, 33.89], [-5.08, 10.48, 33.29], [-6.93, 7.78, 33.08], [-4.3, 9.17, 32.77], [-5.43, 8.05, 32.54], [3.77, 8.29, 31.98], [-0.58, 3.04, 31.39], [2.86, 7.57, 30.87], [-6.52, 10.49, 30.1], [2.73, 8.45, 29.54], [-6.13, 8.02, 29.32], [-6.2, 9.54, 28.83], [-5.37, 6.75, 28.66], [-4.68, 9.94, 28.36], [-7.07, 9.65, 27.46], [2.23, 8.99, 27.05], [3.77, 8.64, 26.41], [-3.71, 15.68, 26.52]], "largest_force_eV_per_A": 0.065}, "notes_on_the_results": {"warnings": ["The joined cell has rearranged, moving an atom of Si in SiO₂ by 1.8 Å, and another search could end elsewhere.", "Alone, the slab of SiO₂ has rearranged, moving an atom of Si by 1.8 Å, much as in the joined cell. Its bare levels are that slab's, and the work is measured against it.", "The comparison with measurements ranked the pairs of endings by their works of separation less the learned potential's costs of cutting their faces, and wasn't repeated with this ranking."], "why_null": "Values of bare_ionisation_energy_eV, bare_electron_affinity_eV, work_of_separation_J_per_m2, interface_dipole_eV, other_endings, valence_offset_eV, conduction_offset_eV and alignment that aren't known to be sound are left out."}, "run_times": ["structure search with the learned potential PET-MAD and D3 (264 atoms): 1,365 s on 16 vCPUs (AMD EPYC).", "r²SCAN+rVV10 potentials and edges of a bulk crystal in our DFT code, 2 runs (4 to 9 atoms): 6 to 8 s each on 16 vCPUs (AMD EPYC, Intel Xeon).", "HSE06 band edges of a bulk crystal in our DFT code, 2 runs (4 to 9 atoms): 7 to 16 s each on 16 vCPUs (AMD EPYC).", "r²SCAN+rVV10 relaxation of a slab in our DFT code, 5 runs (84 to 264 atoms): 44 to 1,562 s each on 16 vCPUs (AMD EPYC, Intel Xeon).", "r²SCAN+rVV10 single point of a slab in our DFT code, 5 runs (84 to 264 atoms): 91 to 489 s each on 16 vCPUs (AMD EPYC, Intel Xeon).", "r²SCAN+rVV10 single points of two or three slabs that differ in their far faces, for the ranking, in our DFT code (45 to 54 atoms): 108 s on 16 vCPUs (Intel Xeon).", "HSE06 band edges of Sr₂NBr, at listed points and over the zone, in our DFT code (4 atoms): 14 s on 16 vCPUs (AMD EPYC).", "HSE06 band edges of SiO₂, at listed points and over the zone, in our DFT code (9 atoms): 8 s on 16 vCPUs (AMD EPYC)."]}